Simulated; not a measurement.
{"material": "P6₃/mmc Mg(0001) on P4₂/ncm AuI(001)", "family": "metals on semiconductors and insulators", "design": {"substrate": "AuI", "film": "Mg", "fit": 1}, "method": "One abrupt interface between two stoichiometric slabs in vacuum, at 0 K, with the film strained to the substrate. Indices are on the axes of each space group's standard setting. Each crystal was relaxed beforehand in r²SCAN+rVV10 in VASP. The learned potential PET-MAD ranked its faces and endings, and with D3 chose the arrangement, and but for magnetic metals and some other magnets set the film's thinning and inner displacements and each slab's far face, which DFT holds as they are. r²SCAN+rVV10 in our DFT code (PAW, 480 eV, dipole correction) relaxed up to 6 Å on each side of the interface, and the same atoms of each slab alone, for up to three pairs of endings. The values are those of the pair with the highest work of separation less the cost of its two cuts, which is the potential's less what the bare slabs gain in DFT. Band edges are those of the unstrained bulk crystals in HSE06, plus any spin–orbit shift from r²SCAN in VASP, lined up by the atoms' potentials in each slab's middle, and followed to the interface along any field there.", "check_against_measurements": {"summary": "The barriers were compared with published measurements on 249 pairs, whatever face was measured and with a pair's two barriers related by its measured gap, and were 0.45 eV off for electrons and 0.53 for holes (root mean square), with the largest misses on wide gaps. Their differences between two substrates under one metal beat predicting none, though for electrons only narrowly without the gaps of over 5 eV, but those between two metals on one substrate didn't: they were 0.44 eV off against 0.38, though 70% of those measured at 0.2 eV or more had the right sign. The works were compared with those of 62 pairs, mostly from liquid drops on ceramics or glass and then raised by 28% (the median by which the solid metals' calculated surface energies exceed their liquids' measured surface tensions), and were 0.76 J/m² too high on average, most of all on nitrides, SiC and diamond, and their differences were worse than predicting none (1.04 against 0.54 J/m²). The dipole is unchecked. Where two metals' barriers were calculated to differ by 0.65 eV or more, the measured difference was typically a third of that, so a ranking of metals is the calculation's, and may not hold in real contacts. The 25 electron barriers that were calculated at 0.6 eV or less, with 1.5 eV or more for holes, were 0.5 eV too low on average. About a fifth of the library was added after this comparison: most of its magnets, ordered alloys and semimetals, every crystal of over 24 atoms, and those with Pr, Nd or a noble gas. Eleven electron barriers with those metals, seven of them Cr's, were then 0.77 eV off, or 0.43 without Cr on BN, which was 2.2 eV too low. Three more were stopped unfinished.", "properties": {"electron barrier": {"bar": "missed, with an error in a change of substrate of 0.63 eV, against a bar of 0.40 and 1.31 for predicting no change", "least_change_taken_as_resolved": "0.65 eV"}, "hole barrier": {"bar": "missed, with an error in a change of substrate of 0.80 eV, against a bar of 0.40 and 1.71 for predicting no change", "least_change_taken_as_resolved": "0.8 eV"}}, "failed": {"a barrier's change between two metals on one substrate": "an error of 0.44 eV, against a bar of 0.40 and 0.38 for predicting no change", "work of separation": "an error in a change of 1.04 J/m², against a bar of 0.45 and 0.54 for predicting no change"}}, "known_limit": "Against measurements of liquid metals on crystals with a gap, this method's works of separation did worse than predicting no change. They are those of ideal, clean faces, and can be many times the measured ones, above all on diamond, SiC and nitrides.", "warnings": ["Nothing tests how far the two crystals would react in time, or whether this interface could be grown. Other faces, endings or oxygen contents can give very different values."], "substrate": {"formula": "AuI", "space_group": "P4_2/ncm", "lattice_lengths_A": [4.278, 4.278, 13.999], "face": "(001)", "cells_in_the_ending": 1, "outer_planes_before_relaxing": "I, Au₂ at 2.1 Å", "on_the_relaxed_bare_face": "each element's outermost atom lies at a depth of 0.0 Å for I and 2.2 Å for Au", "hse06_gap_eV": 2.1, "r2scan_rvv10_gap_without_spin_orbit_coupling_eV": 1.67, "spin_orbit_coupling_included": true, "bare_ionisation_energy_eV": 5.13, "bare_electron_affinity_eV": 3.03}, "film": {"formula": "Mg", "space_group": "P6_3/mmc", "lattice_lengths_A": [3.142, 3.142, 5.236], "face": "(0001)", "cells_in_the_ending": 1, "outer_planes_before_relaxing": "Mg, Mg at 2.6 Å", "note": "The lattice lengths are the unstrained crystal's, and the bare levels the strained film's.", "bare_work_function_eV": 3.85}, "fit": "15 cells of Mg(0001) on 7 of AuI(001), with [1-210] along [120], in 128.1 Å² and 159 atoms; the film is strained by +1.9% and −2.0% in the plane and +0.1% along its normal", "values": {"electron_barrier_eV": 0.96, "hole_barrier_eV": 1.14, "work_of_separation_J_per_m2": 0.26, "shortest_distance_across_A": 3.28, "interface_dipole_eV": -0.14}, "standard_errors": {}, "definitions": {"electron_barrier_eV": "The substrate's conduction edge less the Fermi level.", "hole_barrier_eV": "The Fermi level less the substrate's valence edge.", "work_of_separation_J_per_m2": "The energy to part the interface into two relaxed slabs, with the film still strained.", "shortest_distance_across_A": "The shortest distance between an atom of the substrate and one of the film.", "interface_dipole_eV": "How far joining raises the film's levels against the substrate's, from where a common vacuum level puts them."}, "search": ["the learned potential PET-MAD, with D3's dispersion, relaxed 32 placings, and has a work of separation of 0.32 J/m² for this one", "AuI ends, before relaxing and in one cell of its face, in I, Au₂ at 2.1 Å", "Mg ends, before relaxing and in one cell of its face, in Mg, Mg at 2.6 Å"], "other_endings": [], "bonding": "shortest distance across 3.28 Å (Mg–I, the film's atom first); contacts within 1.17 times their covalent radii and 0.7 Å of both atoms' shortest: none", "structure": {"cell_A": [[4.278, 8.555, 0.0], [-12.833, 4.278, 0.0], [0.0, 0.0, 46.08]], "symbols": "I Au Au I I Au Au I I Au Au I I Au Au I I Au Au I I Au Au I I Au Au I I Au Au I I Au Au I I Au Au I I Au Au I I Au Au I I Au Au I I Au Au I I Au Au I I Au Au I I Au Au I I Au Au I I Au Au I I Au Au I I Au Au I Mg Mg Mg Mg Mg Mg Mg Mg Mg Mg Mg Mg Mg Mg Mg Mg Mg Mg Mg Mg Mg Mg Mg Mg Mg Mg Mg Mg Mg Mg Mg Mg Mg Mg Mg Mg Mg Mg Mg Mg Mg Mg Mg Mg Mg Mg Mg Mg Mg Mg Mg Mg Mg Mg Mg Mg Mg Mg Mg Mg Mg Mg Mg Mg Mg Mg Mg Mg Mg Mg Mg Mg Mg Mg Mg", "substrate_atoms": 84, "positions_from_the_learned_potential_A": [[-8.56, 6.42, 7.11], [-7.49, 5.35, 9.28], [-5.34, 7.49, 9.28], [-6.42, 4.28, 11.44], [-8.56, 6.42, 14.15], [-5.35, 5.35, 16.29], [-7.49, 7.49, 16.29], [-6.42, 4.28, 18.44], [-8.56, 6.39, 21.15], [-7.47, 5.32, 23.31], [-5.38, 7.48, 23.3], [-6.47, 4.21, 25.55], [-8.56, 10.7, 7.11], [-7.49, 9.63, 9.28], [-9.62, 3.21, 9.28], [-6.42, 8.56, 11.44], [-8.56, 10.69, 14.15], [-5.35, 9.62, 16.29], [-7.49, 11.76, 16.29], [-6.42, 8.56, 18.44], [-8.51, 10.64, 21.09], [-7.44, 9.56, 23.27], [-5.38, 11.76, 23.28], [-6.39, 8.57, 25.56], [-4.28, 6.42, 7.11], [-3.21, 5.35, 9.28], [-1.07, 7.49, 9.28], [-2.14, 4.28, 11.44], [-4.28, 6.42, 14.15], [-1.07, 5.35, 16.29], [-3.21, 7.49, 16.29], [-2.14, 4.28, 18.44], [-4.27, 6.42, 21.15], [-3.2, 5.31, 23.3], [-1.1, 7.5, 23.27], [-2.18, 4.23, 25.56], [-4.28, 10.7, 7.11], [-3.21, 9.63, 9.28], [-5.34, 3.21, 9.28], [-2.14, 8.56, 11.44], [-4.28, 10.69, 14.15], [-1.07, 9.62, 16.29], [-7.49, 3.21, 16.29], [-2.14, 8.56, 18.44], [-4.29, 10.7, 21.12], [-3.2, 9.62, 23.27], [-5.39, 3.25, 23.27], [-2.21, 8.5, 25.5], [0.0, 2.14, 7.11], [-11.77, 5.35, 9.28], [-9.62, 7.49, 9.28], [-10.69, 4.28, 11.44], [0.0, 2.14, 14.15], [-9.62, 5.35, 16.29], [1.07, 3.21, 16.29], [-10.69, 4.28, 18.44], [-0.02, 2.11, 21.16], [-11.72, 5.31, 23.28], [-9.63, 7.49, 23.3], [-10.67, 4.28, 25.54], [0.0, 6.42, 7.11], [1.07, 5.35, 9.28], [3.21, 7.49, 9.28], [2.14, 4.28, 11.44], [-0.0, 6.42, 14.15], [-9.62, 9.62, 16.29], [1.07, 7.49, 16.29], [2.14, 4.28, 18.44], [0.02, 6.44, 21.13], [1.09, 5.3, 23.26], [3.27, 7.42, 23.25], [-10.66, 8.59, 25.53], [-4.28, 2.14, 7.11], [-3.21, 1.07, 9.28], [-1.07, 3.21, 9.28], [2.14, 8.56, 11.44], [-4.28, 2.14, 14.15], [-1.07, 1.07, 16.29], [-3.21, 3.21, 16.29], [2.14, 8.56, 18.44], [-4.33, 2.18, 21.09], [-3.27, 1.11, 23.25], [-1.11, 3.25, 23.27], [2.14, 8.55, 25.38], [-11.97, 4.63, 38.97], [-0.8, 1.11, 36.35], [-11.97, 4.63, 33.75], [-0.82, 1.11, 31.17], [-12.0, 4.63, 28.54], [2.0, 8.63, 38.97], [0.34, 9.38, 36.35], [2.0, 8.63, 33.75], [0.33, 9.38, 31.17], [2.0, 8.63, 28.53], [-2.84, 10.91, 38.97], [-8.78, 3.11, 36.35], [-2.84, 10.91, 33.75], [-8.8, 3.11, 31.17], [-2.86, 10.91, 28.55], [-5.98, 10.62, 38.97], [-7.64, 11.38, 36.35], [-5.98, 10.62, 33.75], [-7.65, 11.39, 31.17], [-5.99, 10.62, 28.55], [-9.12, 10.34, 38.97], [2.05, 6.81, 36.35], [-9.12, 10.34, 33.75], [2.04, 6.82, 31.17], [-9.12, 10.34, 28.6], [0.58, 5.77, 38.97], [-1.09, 6.53, 36.35], [0.58, 5.78, 33.75], [-1.1, 6.54, 31.17], [0.58, 5.78, 28.6], [-1.13, 8.34, 38.97], [-2.8, 9.09, 36.35], [-1.13, 8.34, 33.75], [-2.81, 9.1, 31.15], [-1.12, 8.35, 28.53], [-4.27, 8.06, 38.97], [-5.93, 8.81, 36.35], [-4.27, 8.06, 33.75], [-5.95, 8.81, 31.14], [-4.27, 8.06, 28.55], [-7.41, 7.77, 38.97], [-9.07, 8.52, 36.35], [-7.41, 7.77, 33.75], [-9.09, 8.52, 31.15], [-7.44, 7.76, 28.51], [-10.54, 7.49, 38.97], [0.63, 3.96, 36.35], [-10.54, 7.49, 33.75], [0.62, 3.96, 31.17], [-10.57, 7.48, 28.53], [-0.85, 2.92, 38.97], [-2.51, 3.68, 36.35], [-0.85, 2.92, 33.75], [-2.52, 3.69, 31.16], [-0.85, 2.92, 28.58], [-2.56, 5.49, 38.97], [-4.22, 6.24, 36.35], [-2.56, 5.49, 33.75], [-4.24, 6.25, 31.17], [-2.56, 5.51, 28.54], [-5.7, 5.2, 38.97], [-7.36, 5.96, 36.35], [-5.7, 5.21, 33.75], [-7.37, 5.96, 31.15], [-5.68, 5.22, 28.52], [-8.83, 4.92, 38.97], [-10.5, 5.67, 36.35], [-8.83, 4.92, 33.75], [-10.51, 5.67, 31.15], [-8.84, 4.93, 28.55], [-3.98, 2.64, 38.97], [-5.65, 3.39, 36.35], [-3.98, 2.64, 33.75], [-5.67, 3.4, 31.15], [-3.99, 2.63, 28.6]], "relaxed_positions_A": [[-8.56, 6.42, 7.11], [-7.49, 5.35, 9.28], [-5.34, 7.49, 9.28], [-6.42, 4.28, 11.44], [-8.56, 6.42, 14.15], [-5.35, 5.35, 16.29], [-7.49, 7.49, 16.29], [-6.42, 4.28, 18.44], [-8.56, 6.39, 21.13], [-7.46, 5.31, 23.28], [-5.4, 7.49, 23.28], [-6.47, 4.22, 25.53], [-8.56, 10.7, 7.11], [-7.49, 9.63, 9.28], [-9.62, 3.21, 9.28], [-6.42, 8.56, 11.44], [-8.56, 10.69, 14.15], [-5.35, 9.62, 16.29], [-7.49, 11.76, 16.29], [-6.42, 8.56, 18.44], [-8.51, 10.63, 21.08], [-7.42, 9.55, 23.25], [-5.39, 11.77, 23.26], [-6.38, 8.58, 25.55], [-4.28, 6.42, 7.11], [-3.21, 5.35, 9.28], [-1.07, 7.49, 9.28], [-2.14, 4.28, 11.44], [-4.28, 6.42, 14.15], [-1.07, 5.35, 16.29], [-3.21, 7.49, 16.29], [-2.14, 4.28, 18.44], [-4.27, 6.42, 21.15], [-3.18, 5.3, 23.28], [-1.13, 7.51, 23.24], [-2.2, 4.21, 25.54], [-4.28, 10.7, 7.11], [-3.21, 9.63, 9.28], [-5.34, 3.21, 9.28], [-2.14, 8.56, 11.44], [-4.28, 10.69, 14.15], [-1.07, 9.62, 16.29], [-7.49, 3.21, 16.29], [-2.14, 8.56, 18.44], [-4.29, 10.69, 21.12], [-3.18, 9.6, 23.25], [-5.41, 3.26, 23.25], [-2.21, 8.49, 25.47], [0.0, 2.14, 7.11], [-11.77, 5.35, 9.28], [-9.62, 7.49, 9.28], [-10.69, 4.28, 11.44], [0.0, 2.14, 14.15], [-9.62, 5.35, 16.29], [1.07, 3.21, 16.29], [-10.69, 4.28, 18.44], [-0.02, 2.11, 21.16], [-11.69, 5.29, 23.26], [-9.64, 7.5, 23.27], [-10.65, 4.3, 25.52], [0.0, 6.42, 7.11], [1.07, 5.35, 9.28], [3.21, 7.49, 9.28], [2.14, 4.28, 11.44], [0.0, 6.42, 14.15], [-9.62, 9.62, 16.29], [1.07, 7.49, 16.29], [2.14, 4.28, 18.44], [0.02, 6.43, 21.12], [1.1, 5.28, 23.23], [3.27, 7.43, 23.23], [-10.65, 8.61, 25.49], [-4.28, 2.14, 7.11], [-3.21, 1.07, 9.28], [-1.07, 3.21, 9.28], [2.14, 8.56, 11.44], [-4.28, 2.14, 14.15], [-1.07, 1.07, 16.29], [-3.21, 3.21, 16.29], [2.14, 8.56, 18.44], [-4.33, 2.18, 21.07], [-3.27, 1.11, 23.22], [-1.14, 3.28, 23.24], [2.14, 8.55, 25.32], [-11.97, 4.63, 39.03], [-0.8, 1.11, 36.41], [-11.97, 4.63, 33.81], [-0.81, 1.11, 31.21], [-12.0, 4.63, 28.58], [2.0, 8.63, 39.03], [0.34, 9.38, 36.41], [2.0, 8.63, 33.81], [0.33, 9.39, 31.21], [1.99, 8.63, 28.6], [-2.85, 10.91, 39.03], [-8.79, 3.1, 36.41], [-2.85, 10.91, 33.81], [-8.8, 3.11, 31.19], [-2.85, 10.92, 28.57], [-5.98, 10.62, 39.03], [-7.65, 11.37, 36.41], [-5.98, 10.62, 33.81], [-7.65, 11.38, 31.2], [-6.0, 10.62, 28.57], [-9.12, 10.34, 39.03], [2.05, 6.81, 36.41], [-9.12, 10.34, 33.81], [2.04, 6.82, 31.21], [-9.14, 10.33, 28.6], [0.58, 5.77, 39.03], [-1.09, 6.53, 36.41], [0.58, 5.77, 33.81], [-1.1, 6.54, 31.2], [0.57, 5.79, 28.61], [-1.13, 8.34, 39.03], [-2.8, 9.09, 36.41], [-1.13, 8.34, 33.81], [-2.81, 9.1, 31.19], [-1.12, 8.36, 28.58], [-4.27, 8.06, 39.03], [-5.93, 8.81, 36.41], [-4.27, 8.06, 33.81], [-5.95, 8.81, 31.18], [-4.27, 8.06, 28.57], [-7.41, 7.77, 39.03], [-9.07, 8.52, 36.41], [-7.41, 7.77, 33.81], [-9.08, 8.52, 31.19], [-7.44, 7.76, 28.54], [-10.55, 7.48, 39.03], [0.62, 3.96, 36.41], [-10.55, 7.49, 33.81], [0.62, 3.97, 31.2], [-10.57, 7.47, 28.58], [-0.85, 2.92, 39.03], [-2.51, 3.67, 36.41], [-0.85, 2.92, 33.81], [-2.52, 3.69, 31.19], [-0.86, 2.92, 28.6], [-2.56, 5.49, 39.03], [-4.22, 6.24, 36.41], [-2.56, 5.49, 33.81], [-4.23, 6.25, 31.2], [-2.56, 5.51, 28.58], [-5.7, 5.2, 39.03], [-7.36, 5.96, 36.41], [-5.7, 5.2, 33.81], [-7.37, 5.96, 31.18], [-5.69, 5.22, 28.55], [-8.83, 4.92, 39.03], [-10.5, 5.67, 36.41], [-8.83, 4.92, 33.81], [-10.51, 5.67, 31.19], [-8.85, 4.92, 28.56], [-3.99, 2.64, 39.03], [-5.65, 3.39, 36.41], [-3.99, 2.64, 33.81], [-5.66, 3.4, 31.18], [-3.99, 2.64, 28.59]], "largest_force_eV_per_A": 0.037}, "run_times": ["structure search with the learned potential PET-MAD and D3 (159 atoms): 236 s on 16 vCPUs (Intel Xeon).", "r²SCAN+rVV10 potentials and edges of a bulk crystal in our DFT code (8 atoms): 5 s on 16 vCPUs (AMD EPYC).", "HSE06 band edges of a bulk crystal in our DFT code (8 atoms): 18 s on 16 vCPUs (AMD EPYC).", "r²SCAN+rVV10 relaxation of a slab in our DFT code, 3 runs (75 to 159 atoms): 36 to 505 s each on 16 vCPUs (Intel Xeon).", "r²SCAN+rVV10 single point of a slab in our DFT code, 3 runs (75 to 159 atoms): 86 to 615 s each on 16 vCPUs (Intel Xeon)."]}